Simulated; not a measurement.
{"material": "P4/nmm BiOI(001) on F-43m GaAs(100)", "family": "junctions of semiconductors and insulators", "design": {"substrate": "GaAs", "film": "BiOI", "fit": 1}, "method": "One abrupt interface between two stoichiometric slabs in vacuum, at 0 K, with the film strained to the substrate. Indices are on the axes of each space group's standard setting. Each crystal was relaxed beforehand in r²SCAN+rVV10 in VASP. The learned potential PET-MAD ranked its faces and endings, and with D3 chose the arrangement, and but for magnetic metals and some other magnets set the film's thinning and inner displacements and each slab's far face, which DFT holds as they are. r²SCAN+rVV10 in our DFT code (PAW, 480 eV, dipole correction) relaxed up to 6 Å on each side of the interface, and the same atoms of each slab alone, for up to three pairs of endings. The values are those of the pair with the highest work of separation less the cost of its two cuts, which is the potential's less what the bare slabs gain in DFT. Band edges are those of the unstrained bulk crystals in HSE06, plus any spin–orbit shift, lined up by the atoms' potentials in each slab's middle, and followed to the interface along any field there. The spin–orbit shifts of BiOI are HSE06's own, on that build. They're how far the whole zone's edges move, against the mean potential, when the coupling is turned on. The spin–orbit shifts of GaAs are from r²SCAN in VASP.", "check_against_measurements": {"summary": "The valence offsets were compared with published measurements on 103 pairs, whatever face was measured, and the conduction offsets on 40, many of them derived from measured gaps. They were 0.91 and 0.93 eV off (root mean square). Half of the valence offsets were within 0.38 eV, but 19 missed by over 1 eV, and the worst by 3.9 eV. Sorted afterwards, those with a face that is said to be made neutral by a partly filled plane, or with a warning of a field, did no better than predicting no change, and those with a gap of over 6 eV were about 1.2 eV off. The work and the dipole are unchecked. About a fifth of the library was added after this comparison: most of its magnets, ordered alloys and semimetals, every crystal of over 24 atoms, and those with Pr, Nd or a noble gas.", "properties": {"valence offset": {"bar": "missed, with a mean error in a change of 0.92 eV, against a bar of 0.35 and 1.76 for predicting no change", "least_change_taken_as_resolved": "0.95 eV"}, "conduction offset": {"bar": "missed, with a mean error in a change of 0.70 eV, against a bar of 0.35 and 1.42 for predicting no change", "least_change_taken_as_resolved": "0.95 eV"}}}, "known_limit": "Our DFT code often warns that a k-mesh, which is shifted off Γ, lacks the crystal's symmetry. For 107 bulk crystals with that warning, the HSE06 gaps were within 0.1 eV of VASP's. Its effect on the slabs is untested.", "warnings": ["Nothing tests how far the two crystals would react in time, or whether this interface could be grown. Other faces, endings or oxygen contents can give very different values."], "caution": "Some of these results are doubtful; see the notes after them.", "substrate": {"formula": "GaAs", "space_group": "F-43m", "lattice_lengths_A": [5.65, 5.65, 5.65], "face": "(100)", "cells_in_the_ending": 2, "outer_planes_before_relaxing": "Ga, As₂ at 1.4 Å, Ga₂ at 2.8 Å", "on_the_relaxed_bare_face": "each element's outermost atom lies at a depth of 0.0 Å for Ga and 0.1 Å for As", "hse06_gap_eV": 1.31, "r2scan_rvv10_gap_without_spin_orbit_coupling_eV": 1.02, "spin_orbit_coupling_included": true, "bare_ionisation_energy_eV": 4.86, "bare_electron_affinity_eV": 3.55}, "film": {"formula": "BiOI", "space_group": "P4/nmm", "lattice_lengths_A": [3.995, 3.995, 9.234], "face": "(001)", "cells_in_the_ending": 1, "outer_planes_before_relaxing": "I, Bi at 1.8 Å", "on_the_relaxed_bare_face": "each element's outermost atom lies at a depth of 0.0 Å for I, 1.9 Å for Bi and 3.1 Å for O", "note": "The lattice lengths are the unstrained crystal's, and the bare levels the strained film's.", "hse06_gap_eV": 1.89, "r2scan_rvv10_gap_without_spin_orbit_coupling_eV": 1.91, "spin_orbit_coupling_included": true, "bare_ionisation_energy_eV": 6.88, "bare_electron_affinity_eV": 4.99}, "fit": "2 cells of BiOI(001) on 2 of GaAs(100), with [1-10] along [001], in 31.9 Å² and 56 atoms; the film is strained by +0.0% and +0.0% in the plane and +0.5% along its normal", "values": {"valence_offset_eV": null, "conduction_offset_eV": null, "work_of_separation_J_per_m2": 0.34, "shortest_distance_across_A": 3.34, "interface_dipole_eV": null, "alignment": null}, "standard_errors": {"valence_offset_eV": null, "conduction_offset_eV": null, "interface_dipole_eV": null}, "definitions": {"valence_offset_eV": "The film's valence edge less the substrate's.", "conduction_offset_eV": "The film's conduction edge less the substrate's.", "work_of_separation_J_per_m2": "The energy to part the interface into two relaxed slabs, with the film still strained.", "shortest_distance_across_A": "The shortest distance between an atom of the substrate and one of the film.", "interface_dipole_eV": "How far joining raises the film's levels against the substrate's, from where a common vacuum level puts them.", "standard_errors": "Rough allowances for tied endings, a field in a slab, charge in r²SCAN's bands or a semimetal's gap on the k-mesh. They aren't statistical, and leave out the method's own error."}, "search": ["the learned potential PET-MAD, with D3's dispersion, relaxed 32 placings of 2 pairs of endings, and has a work of separation of 0.43 J/m² for this one", "GaAs(100) is made neutral by a partly filled outer plane, and ends, before relaxing and in 2 cells of its face, in Ga, As₂ at 1.4 Å, Ga₂ at 2.8 Å", "BiOI ends, before relaxing and in one cell of its face, in I, Bi at 1.8 Å"], "other_endings": null, "bonding": "shortest distance across 3.34 Å (I–Ga, the film's atom first); contacts within 1.17 times their covalent radii and 0.7 Å of both atoms' shortest: none", "structure": {"cell_A": [[3.995, 3.995, 0.0], [-3.995, 3.995, 0.0], [0.0, 0.0, 51.84]], "symbols": "Ga As As Ga Ga As As Ga Ga As As Ga Ga As As Ga Ga As As Ga Ga As As Ga Ga As As Ga Ga As As Ga I Bi O O Bi I I Bi O O Bi I I Bi O O Bi I I Bi O O Bi I", "substrate_atoms": 32, "positions_from_the_learned_potential_A": [[-3.99, 3.99, 6.73], [-0.0, 5.7, 6.83], [-0.01, 2.29, 6.83], [1.99, 2.0, 8.34], [1.99, 5.99, 8.33], [-2.0, 3.99, 9.78], [2.0, 3.99, 9.78], [0.0, 0.0, 11.19], [-0.0, 3.99, 11.19], [-0.0, 5.99, 12.6], [-0.0, 2.0, 12.6], [2.0, 2.0, 14.01], [-2.0, 2.0, 14.01], [-2.0, 3.99, 15.43], [2.0, 3.99, 15.43], [0.0, 0.0, 16.84], [-0.0, 3.99, 16.84], [-0.0, 5.99, 18.25], [-0.0, 2.0, 18.25], [2.0, 2.0, 19.66], [-2.0, 2.0, 19.66], [-2.0, 3.99, 21.08], [2.0, 3.99, 21.08], [-0.0, 0.0, 22.51], [-0.0, 4.0, 22.5], [-0.0, 5.99, 23.9], [-0.0, 2.0, 23.9], [1.99, 2.0, 25.34], [-2.0, 2.0, 25.34], [-2.3, 4.0, 26.8], [2.29, 4.0, 26.8], [-0.01, 4.0, 27.26], [1.99, 4.0, 45.11], [-0.01, 2.0, 43.25], [1.99, 6.0, 42.03], [3.99, 4.0, 42.03], [1.99, 4.0, 40.81], [-0.01, 2.0, 38.97], [1.99, 4.0, 35.82], [-0.01, 2.0, 33.98], [1.99, 6.0, 32.74], [3.99, 4.0, 32.74], [1.98, 4.0, 31.55], [-0.0, 2.03, 29.66], [-2.0, 4.0, 45.11], [-0.01, 5.99, 43.25], [1.99, 2.0, 42.03], [-0.01, 4.0, 42.03], [-2.0, 4.0, 40.81], [-0.01, 6.0, 38.97], [-2.0, 4.0, 35.82], [-0.01, 6.0, 33.98], [1.99, 2.0, 32.74], [-0.01, 4.0, 32.74], [-2.0, 4.0, 31.55], [-0.01, 5.97, 29.66]], "relaxed_positions_A": [[-3.99, 3.99, 6.73], [-0.0, 5.7, 6.83], [-0.01, 2.29, 6.83], [1.99, 2.0, 8.34], [1.99, 5.99, 8.33], [-2.0, 3.99, 9.78], [2.0, 3.99, 9.78], [0.0, 0.0, 11.19], [0.0, 3.99, 11.19], [0.0, 5.99, 12.6], [0.0, 2.0, 12.6], [2.0, 2.0, 14.01], [-2.0, 2.0, 14.01], [-2.0, 3.99, 15.43], [2.0, 3.99, 15.43], [0.0, 0.0, 16.84], [0.0, 3.99, 16.84], [0.0, 5.99, 18.25], [0.0, 2.0, 18.25], [2.0, 2.0, 19.66], [-2.0, 2.0, 19.66], [-2.0, 3.99, 21.08], [2.0, 3.99, 21.08], [-0.0, 0.0, 22.49], [-0.0, 4.0, 22.48], [-0.0, 5.99, 23.89], [-0.0, 2.0, 23.89], [2.0, 2.0, 25.32], [-2.0, 2.0, 25.32], [-2.29, 4.0, 26.81], [2.28, 4.0, 26.81], [-0.0, 4.0, 27.08], [2.0, 4.0, 45.15], [-0.01, 2.0, 43.29], [1.99, 5.99, 42.07], [3.99, 4.0, 42.07], [1.99, 4.0, 40.85], [-0.01, 2.0, 39.01], [1.99, 4.0, 35.86], [-0.01, 2.0, 34.02], [1.99, 6.0, 32.8], [3.99, 4.0, 32.8], [1.98, 4.0, 31.58], [-0.0, 2.0, 29.75], [-2.0, 4.0, 45.15], [-0.01, 5.99, 43.29], [1.99, 2.0, 42.07], [-0.01, 4.0, 42.07], [-2.0, 4.0, 40.85], [-0.01, 5.99, 39.01], [-2.0, 4.0, 35.86], [-0.01, 5.99, 34.02], [1.99, 2.0, 32.8], [-0.01, 4.0, 32.8], [-2.0, 4.0, 31.58], [-0.01, 5.99, 29.75]], "largest_force_eV_per_A": 0.016}, "notes_on_the_results": {"warnings": ["GaAs's bare levels, and so the dipole, are those of its partly filled plane, and may be far from a real surface's. So may the line-up, where the crystals hardly bond.", "The comparison with measurements had no search of the whole zone, and took every spin–orbit shift from r²SCAN, so it doesn't test how the edges of BiOI are found here."], "why_null": "Values of other_endings, valence_offset_eV, conduction_offset_eV, interface_dipole_eV and alignment that aren't known to be sound are left out."}, "run_times": ["structure search with the learned potential PET-MAD and D3 (56 atoms): 119 s on 16 vCPUs (AMD EPYC).", "r²SCAN+rVV10 potentials and edges of a bulk crystal in our DFT code, 2 runs (2 to 6 atoms): 7 to 9 s each on 16 vCPUs (AMD EPYC, Intel Xeon).", "HSE06 band edges of a bulk crystal in our DFT code, 2 runs (2 to 6 atoms): 9 to 11 s each on 16 vCPUs (Intel Xeon).", "r²SCAN+rVV10 relaxation of a slab in our DFT code, 5 runs (24 to 56 atoms): 18 to 292 s each on 16 vCPUs (AMD EPYC, Intel Xeon).", "r²SCAN+rVV10 single point of a slab in our DFT code, 5 runs (24 to 56 atoms): 11 to 46 s each on 16 vCPUs (AMD EPYC).", "HSE06 band edges of GaAs, at listed points and over the zone, in our DFT code (2 atoms): 12 s on 16 vCPUs (AMD EPYC).", "HSE06 band edges of BiOI, at listed points and over the zone, in our DFT code (6 atoms): 17 s on 16 vCPUs (Intel Xeon).", "HSE06 band edges of BiOI over the zone, without and with spin–orbit coupling, each started from r²SCAN, in our DFT code (6 atoms): 41 s on 16 vCPUs (Intel Xeon)."]}